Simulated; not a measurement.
{"formula": "Sr2GaCmO5", "space_group": "Fmmm", "property": "effective masses", "method": {"name": "r²SCAN without spin–orbit coupling or phonons, as the bare bands' conductivity masses, averaged over each edge's carriers at 300 K", "program": "The DFT code and BoltzTraP2 26.3.1", "known_error": "We have no test on magnets or on f bands, whose masses depend strongly on the functional."}, "notes": ["A carrier's mass is the harmonic mean over directions.", "The distance to the next band is the least at one k-point, among the states within 0.1 eV of the edge.", "The moments are held in their order, which a real crystal may have lost at 300 K. Another order, even of nearly the same energy, can halve or double a heavy mass.", "Values are capped at 50 mₑ. A heavier mass is only rough, and the interpolation's noise can make it far too light.", "In reality an actinide's 5f bands are much changed by spin–orbit coupling and by correlation, which are left out, so the figures for any edge that is made of them are only a rough guide.", "Coordinates of k are in the reciprocal axes of the conventional cell.", "The remaining notes are on the crystal's structure and ground state.", "Nearly all the compounds of Cm from which the hull is built are copies of like elements' compounds, so a missing competing phase is likelier than usual.", "The gap in r²SCAN is typically 20 to 30% too narrow, by our tests.", "With spin–orbit coupling a gap in r²SCAN is usually too narrow, so it needn't be nearer the real one than the gap without.", "r²SCAN can choose the wrong magnetic order, or give one to a crystal that really has none."], "values": {"electron_mass_mₑ": 0.49, "electron_masses_by_direction_mₑ": {"along c": 0.42, "along b": 0.51, "along a": 0.54}, "electron_density_of_states_mass_mₑ": 0.45, "effective_density_of_conduction_states_at_300_K_per_cm3": 7.5e+18, "conduction_bottom_at": "Γ", "distance_to_the_next_conduction_band_of_its_spin_eV": 0.19, "hole_mass_mₑ": 2.4, "hole_masses_by_direction_mₑ": {"along b": 0.89, "along a": 7.2, "along c": "over 50"}, "hole_density_of_states_mass_mₑ": 5.3, "effective_density_of_valence_states_at_300_K_per_cm3": 3.1e+20, "valence_top_at": "zone-boundary point k = (0, 1, 0)", "distance_to_the_next_valence_band_of_its_spin_eV": 0.1}, "structure": {"cell": {"a": 9.523, "b": 9.516, "c": 11.261}, "sites": [["Sr", "8f", 0.25, 0.25, 0.25], ["Sr", "8h", 0, 0.173, 0], ["Ga", "8i", 0, 0, 0.2477], ["Cm", "8g", 0.3218, 0, 0], ["O", "8e", 0.25, 0.25, 0], ["O", "16m", 0, 0.1416, 0.3571], ["O", "16n", 0.1506, 0, 0.1445]], "relaxed_in": "r²SCAN", "starting_structure": "a guess, made by putting other elements into another crystal's structure, with its cell estimated from like compounds, by learned potentials and a fit to DFT's volumes"}, "ground_state": {"method": "r²SCAN", "program": "dft", "energy_above_hull_meV_per_atom": 11, "magnetic_order": "antiferromagnetic"}, "notes_on_the_results": {"notes": ["Holes, whose edge lies at the zone-boundary point k = (0, 1, 0): 0.89 mₑ along b, 7.21 along a and 120 along c, with a harmonic mean of 2.36. Their density-of-states mass, with all bands and valleys, is 5.34 mₑ. At the edge's own wavevector, the next band of its spin lies 0.42 eV lower. Among the states within 0.1 eV of the edge, that vertical distance falls to about 0.10 eV."]}, "run_times": {"this_property": ["r²SCAN single point with band energies, 6 runs (18 atoms, 144 k-points, spin-polarised): from 47 s (bands at 46 k-points) to 3.4 min (bands at 274 k-points) on 16 vCPUs (Intel Xeon), summing to 13 min.", "BoltzTraP2, band interpolation and Boltzmann transport (18 atoms, 12 bands, 560 irreducible k-points): 21 s on 4 vCPUs (AMD EPYC).", "Together these used 3.4 vCPU-hours."]}}